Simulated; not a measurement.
{"material": "F-43m CdSe(110) on Pnnm CaCl₂(010)", "family": "junctions of semiconductors and insulators", "design": {"substrate": "CaCl2", "film": "CdSe F-43m", "fit": 1}, "method": "One abrupt interface between two stoichiometric slabs in vacuum, at 0 K, with the film strained to the substrate. Indices are on the axes of each space group's standard setting. Each crystal was relaxed beforehand in r²SCAN+rVV10 in VASP. The learned potential PET-MAD ranked its faces and endings, and with D3 chose the arrangement, and but for magnetic metals and some other magnets set the film's thinning and inner displacements and each slab's far face, which DFT holds as they are. r²SCAN+rVV10 in our DFT code (PAW, 480 eV, dipole correction) relaxed up to 6 Å on each side of the interface, and the same atoms of each slab alone, for up to three pairs of endings. The values are those of the pair with the highest work of separation less the cost of its two cuts, which is the potential's less what the bare slabs gain in DFT. Band edges are those of the unstrained bulk crystals in HSE06, plus any spin–orbit shift from r²SCAN in VASP, lined up by the atoms' potentials in each slab's middle, and followed to the interface along any field there.", "check_against_measurements": {"summary": "The valence offsets were compared with published measurements on 103 pairs, whatever face was measured, and the conduction offsets on 40, many of them derived from measured gaps. They were 0.91 and 0.93 eV off (root mean square). Half of the valence offsets were within 0.38 eV, but 19 missed by over 1 eV, and the worst by 3.9 eV. Sorted afterwards, those with a face that is said to be made neutral by a partly filled plane, or with a warning of a field, did no better than predicting no change, and those with a gap of over 6 eV were about 1.2 eV off. The work and the dipole are unchecked. About a fifth of the library was added after this comparison: most of its magnets, ordered alloys and semimetals, every crystal of over 24 atoms, and those with Pr, Nd or a noble gas.", "properties": {"valence offset": {"bar": "missed, with a mean error in a change of 0.92 eV, against a bar of 0.35 and 1.76 for predicting no change", "least_change_taken_as_resolved": "0.95 eV"}, "conduction offset": {"bar": "missed, with a mean error in a change of 0.70 eV, against a bar of 0.35 and 1.42 for predicting no change", "least_change_taken_as_resolved": "0.95 eV"}}}, "known_limit": "Our DFT code often warns that a k-mesh, which is shifted off Γ, lacks the crystal's symmetry. For 107 bulk crystals with that warning, the HSE06 gaps were within 0.1 eV of VASP's. Its effect on the slabs is untested.", "warnings": ["Nothing tests how far the two crystals would react in time, or whether this interface could be grown. Other faces, endings or oxygen contents can give very different values."], "substrate": {"formula": "CaCl2", "space_group": "Pnnm", "lattice_lengths_A": [6.204, 6.471, 4.142], "face": "(010)", "cells_in_the_ending": 1, "outer_planes_before_relaxing": "Cl, Ca at 1.1 Å, Cl at 2.2 Å", "on_the_relaxed_bare_face": "each element's outermost atom lies at a depth of 0.0 Å for Cl and 1.3 Å for Ca", "hse06_gap_eV": 7.04, "r2scan_rvv10_gap_without_spin_orbit_coupling_eV": 6.0, "spin_orbit_coupling_included": false, "bare_ionisation_energy_eV": 8.97, "bare_electron_affinity_eV": 1.92}, "film": {"formula": "CdSe", "space_group": "F-43m", "lattice_lengths_A": [6.111, 6.111, 6.111], "face": "(110)", "cells_in_the_ending": 1, "outer_planes_before_relaxing": "CdSe, CdSe at 2.2 Å", "on_the_relaxed_bare_face": "each element's outermost atom lies at a depth of 0.0 Å for Se and 0.8 Å for Cd", "note": "The lattice lengths are the unstrained crystal's, and the bare levels the strained film's.", "hse06_gap_eV": 1.39, "r2scan_rvv10_gap_without_spin_orbit_coupling_eV": 1.01, "spin_orbit_coupling_included": true, "bare_ionisation_energy_eV": 6.17, "bare_electron_affinity_eV": 4.78}, "fit": "1 cell of CdSe(110) on 1 of CaCl₂(010), with [1-10] along [001], in 25.7 Å² and 40 atoms; the film is strained by +1.5% and −4.1% in the plane and +0.8% along its normal", "values": {"valence_offset_eV": 2.54, "conduction_offset_eV": -3.11, "work_of_separation_J_per_m2": 0.73, "shortest_distance_across_A": 2.63, "interface_dipole_eV": -0.25, "alignment": "straddling (type I), with the lower conduction edge in CdSe and the higher valence edge in CdSe"}, "standard_errors": {}, "definitions": {"valence_offset_eV": "The film's valence edge less the substrate's.", "conduction_offset_eV": "The film's conduction edge less the substrate's.", "work_of_separation_J_per_m2": "The energy to part the interface into two relaxed slabs, with the film still strained.", "shortest_distance_across_A": "The shortest distance between an atom of the substrate and one of the film.", "interface_dipole_eV": "How far joining raises the film's levels against the substrate's, from where a common vacuum level puts them."}, "search": ["the learned potential PET-MAD, with D3's dispersion, relaxed 32 placings, and has a work of separation of 0.74 J/m² for this one", "CaCl₂ ends, before relaxing and in one cell of its face, in Cl, Ca at 1.1 Å, Cl at 2.2 Å", "CdSe ends, before relaxing and in one cell of its face, in CdSe, CdSe at 2.2 Å"], "other_endings": [], "bonding": "shortest distance across 2.63 Å (Cd–Cl, the film's atom first); contacts within 1.17 times their covalent radii and 0.7 Å of both atoms' shortest: Cd–Cl 3.9 per nm² at 2.63 Å, Se–Ca 3.9 per nm² at 2.94 Å", "structure": {"cell_A": [[4.142, 0.0, 0.0], [0.0, 6.204, 0.0], [0.0, 0.0, 56.0]], "symbols": "Cl Ca Cl Cl Ca Cl Cl Ca Cl Cl Ca Cl Cl Ca Cl Cl Ca Cl Cd Se Cd Se Cd Se Cd Se Cd Se Cd Se Cd Se Cd Se Cd Se Cd Se Cd Se", "substrate_atoms": 18, "positions_from_the_learned_potential_A": [[0.0, 4.19, 7.0], [2.07, 3.15, 8.29], [0.0, 1.54, 9.24], [2.07, 4.71, 10.49], [0.0, 0.0, 11.48], [2.07, 1.42, 12.56], [0.0, 4.52, 13.63], [2.07, 3.1, 14.71], [0.0, 1.68, 15.79], [2.07, 4.78, 16.87], [0.0, 0.0, 17.95], [2.07, 1.42, 19.03], [0.0, 4.52, 20.1], [2.07, 3.1, 21.18], [0.0, 1.6, 22.15], [2.07, 4.72, 23.39], [0.0, 0.02, 24.38], [2.07, 1.55, 25.27], [2.1, 3.57, 48.22], [0.03, 4.87, 49.0], [0.03, 6.2, 46.75], [2.1, 1.62, 46.55], [2.1, 3.14, 44.39], [0.02, 4.76, 44.49], [0.02, 6.2, 42.27], [2.09, 1.61, 42.27], [2.09, 3.1, 40.09], [0.02, 4.71, 40.09], [0.02, 6.2, 37.91], [2.09, 1.61, 37.91], [2.09, 3.1, 35.73], [0.02, 4.71, 35.73], [0.02, 6.2, 33.56], [2.09, 1.61, 33.55], [2.09, 3.12, 31.41], [0.02, 4.73, 31.36], [0.01, 6.17, 29.13], [2.08, 1.58, 29.27], [2.08, 3.25, 27.28], [0.01, 4.77, 26.92]], "relaxed_positions_A": [[0.0, 4.19, 7.0], [2.07, 3.15, 8.29], [0.0, 1.54, 9.24], [2.07, 4.71, 10.49], [0.0, 0.0, 11.48], [2.07, 1.42, 12.56], [0.0, 4.52, 13.63], [2.07, 3.1, 14.71], [0.0, 1.68, 15.79], [2.07, 4.78, 16.87], [0.0, 0.0, 17.95], [2.07, 1.42, 19.03], [0.0, 4.52, 20.1], [2.07, 3.1, 21.17], [0.0, 1.62, 22.16], [2.08, 4.72, 23.38], [0.0, 0.02, 24.36], [2.08, 1.53, 25.29], [2.1, 3.56, 48.23], [0.02, 4.85, 49.0], [0.03, 6.19, 46.76], [2.1, 1.6, 46.55], [2.09, 3.13, 44.39], [0.02, 4.75, 44.49], [0.02, 6.18, 42.28], [2.09, 1.6, 42.27], [2.09, 3.08, 40.1], [0.02, 4.7, 40.1], [0.02, 6.18, 37.92], [2.09, 1.6, 37.92], [2.09, 3.08, 35.74], [0.02, 4.7, 35.74], [0.02, 6.18, 33.56], [2.09, 1.6, 33.56], [2.09, 3.11, 31.42], [0.02, 4.72, 31.36], [0.01, 6.17, 29.13], [2.09, 1.58, 29.27], [2.08, 3.24, 27.28], [0.01, 4.76, 26.92]], "largest_force_eV_per_A": 0.027}, "run_times": ["structure search with the learned potential PET-MAD and D3 (40 atoms): 94 s on 16 vCPUs (AMD EPYC).", "r²SCAN+rVV10 potentials and edges of a bulk crystal in our DFT code, 2 runs (2 to 6 atoms): 4 to 6 s each on 16 vCPUs (AMD EPYC, Intel Xeon).", "HSE06 band edges of a bulk crystal in our DFT code, 2 runs (2 to 6 atoms): 8 to 11 s each on 16 vCPUs (AMD EPYC, Intel Xeon).", "r²SCAN+rVV10 relaxation of a slab in our DFT code, 3 runs (18 to 40 atoms): 16 to 55 s each on 16 vCPUs (AMD EPYC, Intel Xeon).", "r²SCAN+rVV10 single point of a slab in our DFT code, 3 runs (18 to 40 atoms): 18 to 55 s each on 16 vCPUs (AMD EPYC, Intel Xeon)."]}